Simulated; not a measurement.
{"property": "how strain changes a point defect's energies", "host": "wurtzite ZnO", "formula": "ZnO", "defect": "Ag on a site of Zn", "symbol": "Ag_Zn", "method": "Plane-wave PAW DFT, in a supercell of 300 sites with one k-point at Γ, Gaussian smearing of 0.01 eV and no symmetry, at 0 K and without vibrations, dispersion or spin–orbit coupling. Each charge starts from its own lowest site, structure and spin, which a search of many sites, rebonded shapes and random moves had found in r²SCAN and HSE06, without strain and with an older build. HSE06 relaxed the atoms to 0.005 eV/Å without strain, and to 0.01 at each strain of the series. DD-r²SCAN, r²SCAN and HSEsol each moved the atoms again, without strain. Each method has its own lattice and elastic constants, and its cutoff's middle is 510 eV in HSE06, 570 eV in DD-r²SCAN, 570 eV in r²SCAN and 570 eV in HSEsol. DD-r²SCAN is a dielectric-dependent global hybrid on r²SCAN, whose 23.1% of exact exchange is the inverse of r²SCAN's optical permittivity. Each relaxed cell was searched for lower electronic states, with an open shell's net spin held. A strained one starts from the unstrained structure and magnetic order, so another form may come lower under strain. Dipoles come from the stress less the perfect supercell's, averaged over the defect's own symmetry. Charged formation energies have Kumagai and Oba's correction, with r²SCAN's static permittivity and its slope in the strain. Their dipoles take the band edge's own slope, in place of the program's estimated offset.", "known_error": "Against measurements, and as a share of their mean size, HSE06 missed the volumes of 12 dopants in Si, Ge, GaAs and diamond by 20% on average, the pressure shifts of 16 levels in Si, Ge, GaAs and InP by 19%, and the traceless dipoles of 6 defects in Si and diamond by 26%, with every clear sign right. Most of those levels' shifts are largely the band's own. No other host was checked, and so no oxide or nitride.", "definitions": "Strain and stress are positive in tension. The conventional cell's a lies along x and its b in the plane of x and y, and tensors are listed as xx, yy, zz, yz, xz and xy. The elastic dipole is minus the formation energy's slope in the strain, with the atoms' chemical potentials fixed. The relaxation volume is that energy's slope in the pressure, where 1 Å³ is 6.24 meV/GPa. It's the crystal's change of volume at a fixed number of sites. An atom's listed neighbours are only its nearest, and may leave out bonds that are over about a tenth longer. A charged defect's values depend on where its electrons go, and have the Fermi level tied to the valence band's top unless they name the conduction band. Where a strain splits either edge, dipoles and slopes take its mean, while the series takes the highest valence state and the lowest conduction one. Under biaxial strain the crystal is a film on the named plane with a free face, and under uniaxial stress a bar along the named direction with free sides, both by linear elasticity. Slopes are for the printed orientation under each equivalent plane or direction. The series takes at each sign the one that lowers the energy most, as if the defect could turn. Each charge is oriented and turned by itself, so the difference of two charges' printed slopes needn't be a level's. The values hold only for the printed form and its copies under the host's symmetry. Any form on an unlike site or along an unlike bond (basal instead of along c, or the reverse) wasn't strained, though it can lie close in energy and have slopes of the other sign.", "notes": ["In r²SCAN the program doubted the state or energy of the charge +1 (changed_orbitals).", "r²SCAN has no value for the charge 0, since its spin was shared out differently.", "At a biaxial strain of -2% in HSE06, the charge 0 may have changed its form, as an atom moved 0.34 Å.", "At a biaxial strain of -1% in HSE06, the charge 0 may have changed its form, as an atom moved 0.17 Å, its spin moved and its energy is 26 meV lower than the stresses account for.", "At a uniaxial strain of +1% in HSE06, the charge 0 may have changed its form, as an atom moved 0.32 Å.", "At some strains the program doubted the state or energy of the charge 0 (changed_orbitals)."], "host_crystal": {"space_group": "P6_3mc", "a_b_c_Å": {"HSE06": [3.249, 3.249, 5.221], "DD-r²SCAN": [3.226, 3.226, 5.176], "r²SCAN": [3.236, 3.236, 5.211], "HSEsol": [3.215, 3.215, 5.167]}, "volume_per_atom_Å3": {"HSE06": 11.94, "DD-r²SCAN": 11.66, "r²SCAN": 11.81, "HSEsol": 11.57}, "bulk_modulus_GPa": {"HSE06": 145, "DD-r²SCAN": 158, "r²SCAN": 150, "HSEsol": 158}, "elastic_constants_in_HSE06_GPa": {"C11": 213, "C12": 121, "C13": 105, "C33": 219, "C44": 43, "C66": 46}, "band_gap_eV": {"HSE06": 2.52, "DD-r²SCAN": 3.41, "r²SCAN": 1.26, "HSEsol": 2.48}, "gap_under_pressure_meV_per_GPa": {"HSE06": 16.1, "DD-r²SCAN": 15.4, "r²SCAN": 10.3, "HSEsol": 14.6}, "dipole_to_add_per_unit_charge_for_the_conduction_band_in_HSE06_eV": [1.6, 1.6, 3.6, 0.0, 0.0, 0.0]}, "states": [{"charge": 1, "net_spin_μB": 2, "structure_in_HSE06": {"point_group_within_0.04_Å": "m", "in_words": "One Ag has 4 O at 2.10 to 2.14 Å, and lies 0.17 Å from a site of Zn, which in the perfect crystal has 4 neighbours at a mean 1.98 Å. The largest moments, in μB, are 0.60 on Ag, 0.39 on O, 0.39 on O and 0.19 on O.", "nearest_atoms_Å": ["Ag 0.00 0.00 0.00", "O -1.65 1.17 -0.53", "O 0.19 -2.02 -0.54", "O 0.10 0.06 2.13", "O 1.79 1.04 -0.52"]}, "Bader_charges_and_volumes_in_HSE06": "Ag +1.02 e and 16.2 Å³; the perfect host's O -1.31 e and 13.4 Å³; the perfect host's Zn +1.31 e and 10.4 Å³", "elastic_dipole_eV": {"HSE06": [7.6, 10.0, 4.8, 0.1, 0.2, -2.0], "DD-r²SCAN": [8.1, 10.7, 5.0, 0.1, 0.2, -2.2], "r²SCAN": [6.1, 6.1, 7.5, 0.0, 0.0, 0.0], "HSEsol": [7.6, 10.0, 4.7, 0.1, 0.1, -2.1]}, "relaxation_volume_Å3": {"HSE06": 8.2, "DD-r²SCAN": 7.9, "r²SCAN": 7.0, "HSEsol": 7.5}, "relaxation_volume_with_the_Fermi_level_at_the_conduction_band_Å3": {"HSE06": 10.7, "DD-r²SCAN": 10.4, "r²SCAN": 8.7, "HSEsol": 9.8}, "slopes_of_the_formation_energy": {"meV_per_%_of_biaxial_strain": {"(0 0 1)": {"HSE06": -130, "DD-r²SCAN": -136, "r²SCAN": -46, "HSEsol": -129}}, "meV_per_%_of_strain_under_uniaxial_stress": {"[1 0 0], [1 1 0]": {"HSE06": -20, "DD-r²SCAN": -19, "r²SCAN": -12, "HSEsol": -18}, "[0 1 0]": {"HSE06": -70, "DD-r²SCAN": -74, "r²SCAN": -12, "HSEsol": -70}}}}, {"charge": 0, "net_spin_μB": 1, "structure_in_HSE06": {"point_group_within_0.04_Å": "3m", "in_words": "One Ag has 4 O at 2.09 to 2.21 Å, and lies on a site of Zn, which in the perfect crystal has 4 neighbours at a mean 1.98 Å. The largest moments, in μB, are 0.45 on Ag and 0.30 on O.", "nearest_atoms_Å": ["Ag 0.00 0.00 0.00", "O 0.00 0.00 2.09", "O 1.81 1.06 -0.65", "O -0.02 -2.10 -0.66", "O -1.83 1.05 -0.67"]}, "Bader_charges_and_volumes_in_HSE06": "Ag +0.91 e and 17.0 Å³", "elastic_dipole_eV": {"HSE06": [7.5, 7.5, 4.4, 0.0, 0.0, 0.0], "DD-r²SCAN": [7.9, 7.9, 4.7, 0.0, 0.0, 0.0], "HSEsol": [7.6, 7.6, 4.4, 0.0, 0.0, 0.0]}, "relaxation_volume_Å3": {"HSE06": 7.1, "DD-r²SCAN": 6.9, "HSEsol": 6.6}, "slopes_of_the_formation_energy": {"meV_per_%_of_biaxial_strain": {"(0 0 1)": {"HSE06": -108, "DD-r²SCAN": -111, "HSEsol": -107}}, "meV_per_%_of_strain_under_uniaxial_stress": {"[1 0 0], [1 1 0], [0 1 0]": {"HSE06": -30, "DD-r²SCAN": -30, "HSEsol": -29}}}}, {"charge": -1, "net_spin_μB": 0, "structure_in_HSE06": {"point_group_within_0.1_Å": "3m", "in_words": "One Ag has 4 O at 2.29 to 2.30 Å, and lies on a site of Zn, which in the perfect crystal has 4 neighbours at a mean 1.98 Å. The host's other largest moves are O by 0.38 Å.", "nearest_atoms_Å": ["Ag 0.00 0.00 0.00", "O -1.86 1.07 -0.80", "O 0.00 0.00 2.30", "O 0.00 -2.15 -0.80", "O 1.86 1.07 -0.80"]}, "Bader_charges_and_volumes_in_HSE06": "Ag +0.56 e and 18.9 Å³", "elastic_dipole_eV": {"HSE06": [6.5, 6.5, 7.4, 0.0, 0.0, 0.0], "DD-r²SCAN": [6.8, 6.8, 7.5, 0.0, 0.0, 0.0], "r²SCAN": [5.8, 5.8, 6.7, 0.0, 0.0, 0.0], "HSEsol": [6.3, 6.3, 7.2, 0.0, 0.0, 0.0]}, "relaxation_volume_Å3": {"HSE06": 7.5, "DD-r²SCAN": 7.1, "r²SCAN": 6.5, "HSEsol": 6.8}, "relaxation_volume_with_the_Fermi_level_at_the_conduction_band_Å3": {"HSE06": 4.9, "DD-r²SCAN": 4.6, "r²SCAN": 4.9, "HSEsol": 4.4}, "slopes_of_the_formation_energy": {"meV_per_%_of_biaxial_strain": {"(0 0 1)": {"HSE06": -60, "DD-r²SCAN": -58, "r²SCAN": -48, "HSEsol": -54}}, "meV_per_%_of_strain_under_uniaxial_stress": {"[1 0 0], [1 1 0], [0 1 0]": {"HSE06": -17, "DD-r²SCAN": -16, "r²SCAN": -13, "HSEsol": -15}}}}], "levels": [{"transition": "(+1/0)", "above_the_valence_band_eV": {"HSE06": 0.3, "DD-r²SCAN": 0.65, "HSEsol": 0.26}, "growth_of_its_distance_from_the_valence_band_meV_per_GPa": {"HSE06": -7, "DD-r²SCAN": -7, "HSEsol": -6}, "growth_of_its_distance_from_the_conduction_band_meV_per_GPa": {"HSE06": 23, "DD-r²SCAN": 22, "HSEsol": 20}}, {"transition": "(0/-1)", "above_the_valence_band_eV": {"HSE06": 1.16, "DD-r²SCAN": 1.54, "HSEsol": 1.14}, "growth_of_its_distance_from_the_valence_band_meV_per_GPa": {"HSE06": 3, "DD-r²SCAN": 2, "HSEsol": 1}, "growth_of_its_distance_from_the_conduction_band_meV_per_GPa": {"HSE06": 13, "DD-r²SCAN": 14, "HSEsol": 13}}], "agreement_of_the_methods": "Each of the defect's volumes and slopes has 3 to 4 methods. Of the 15 that aren't close to zero, they agree on every sign, and their range is a median 14% of the largest size. They agree on the order of the charges' volumes.", "series_in_HSE06": {"hydrostatic_pressure": {"volume_change_%": [-1.5, 0.0, 1.5], "pressure_GPa": [2.25, 0.0, -2.1], "band_gap_eV": [2.559, 2.524, 2.489], "charge_+1": {"change_in_formation_energy_meV": [111, 0, -110], "the_same_at_the_conduction_band_meV": [146, 0, -145], "mean_distance_from_Ag_to_its_4_nearest_O_Å": [2.105, 2.115, 2.125]}, "charge_0": {"change_in_formation_energy_meV": [97, 0, -95], "mean_distance_from_Ag_to_its_4_nearest_O_Å": [2.163, 2.173, 2.183]}, "charge_-1": {"change_in_formation_energy_meV": [101, 0, -101], "mean_distance_from_Ag_to_its_4_nearest_O_Å": [2.284, 2.296, 2.309]}, "(+1/0)_above_the_valence_band_eV": [0.287, 0.301, 0.316], "(0/-1)_above_the_valence_band_eV": [1.16, 1.156, 1.149]}, "biaxial_strain_on_(0 0 1)": {"strain_%": [-2.0, -1.0, 0.0, 1.0, 2.0], "stress_GPa": [-4.88, -2.39, 0.0, 2.27, 4.43], "volume_change_per_unit_strain": 1.04, "band_gap_eV": [2.508, 2.519, 2.524, 2.523, 2.516], "rise_of_the_valence_top_beyond_its_mean_slope_meV": [2, 1, 0, 1, 3], "charge_+1": {"change_in_formation_energy_meV": [248, 127, 0, -133, -272], "the_same_at_the_conduction_band_meV": [231, 122, 0, -134, -280], "mean_distance_from_Ag_to_its_4_nearest_O_Å": [2.102, 2.108, 2.115, 2.123, 2.132]}, "charge_0": {"change_in_formation_energy_meV": [76, 50, 0, -112, -230], "mean_distance_from_Ag_to_its_4_nearest_O_Å": [2.163, 2.171, 2.173, 2.181, 2.19]}, "charge_-1": {"change_in_formation_energy_meV": [93, 54, 0, -65, -139], "mean_distance_from_Ag_to_its_4_nearest_O_Å": [2.277, 2.286, 2.296, 2.307, 2.32]}, "(+1/0)_above_the_valence_band_eV": [0.129, 0.224, 0.301, 0.322, 0.342], "(0/-1)_above_the_valence_band_eV": [1.174, 1.16, 1.156, 1.203, 1.248]}, "uniaxial_stress_along_[1 0 0]_unless_another_is_named": {"strain_%": [-1.0, 0.0, 1.0], "stress_GPa": [-1.33, 0.0, 1.3], "volume_change_per_unit_strain": 0.29, "band_gap_eV": [2.506, 2.524, 2.507], "rise_of_the_valence_top_beyond_its_mean_slope_meV": [17, 0, 16], "charge_+1": {"direction": ["[1 0 0]", null, "[0 1 0]"], "change_in_formation_energy_meV": [32, 0, -55], "the_same_at_the_conduction_band_meV": [14, 0, -72], "mean_distance_from_Ag_to_its_4_nearest_O_Å": [2.113, 2.115, 2.117]}, "charge_0": {"change_in_formation_energy_meV": [22, 0, -60], "mean_distance_from_Ag_to_its_4_nearest_O_Å": [2.171, 2.173, 2.18]}, "charge_-1": {"change_in_formation_energy_meV": [-2, 0, -35], "mean_distance_from_Ag_to_its_4_nearest_O_Å": [2.294, 2.296, 2.299]}, "(+1/0)_above_the_valence_band_eV": [0.29, 0.301, 0.296], "(0/-1)_above_the_valence_band_eV": [1.132, 1.156, 1.181]}}, "run_times": ["HSE06 relaxation and search for lower states of the perfect supercell, in the DFT code (300 atoms): 42 s on one H200.", "HSE06 relaxation and search for lower states, in the DFT code, 4 runs (300 atoms): 53 to 88 s each on one H100.", "HSE06 relaxations and searches for lower states under strain of the perfect supercell, in the DFT code, 4 runs (300 atoms): 83 to 149 s each on one H200.", "HSE06 relaxations and searches for lower states under strain, in the DFT code, 3 runs (300 atoms): 362 to 573 s each on one H100.", "DD-r²SCAN relaxation and search for lower states of the perfect supercell, in the DFT code (300 atoms): 66 s on one H200.", "DD-r²SCAN relaxation and search for lower states, in the DFT code, 3 runs (300 atoms): 78 to 143 s each on one H100.", "r²SCAN relaxation and search for lower states of the perfect supercell, in the DFT code (300 atoms): 86 s on 32 vCPUs (AMD EPYC).", "r²SCAN relaxation and search for lower states, in the DFT code, 3 runs (300 atoms): 158 to 1,431 s each on 32 vCPUs (AMD EPYC, Intel Xeon).", "HSEsol relaxation and search for lower states of the perfect supercell, in the DFT code (300 atoms): 69 s on one H100.", "HSEsol relaxation and search for lower states, in the DFT code, 3 runs (300 atoms): 73 to 115 s each on one H100."]}